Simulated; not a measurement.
{"material": "I4mm BaSrTi₂O₆(100) [perovskite (110)] on P-4m2 HgCdTe₂(100) [zincblende (110)]", "family": "junctions of semiconductors and insulators", "design": {"substrate": "HgCdTe2", "film": "BaSrTi2O6", "fit": 1}, "method": "One abrupt interface between two stoichiometric slabs in vacuum, at 0 K, with the film strained to the substrate. Indices are on the axes of each space group's standard setting. Each crystal was relaxed beforehand in r²SCAN+rVV10 in VASP. The learned potential PET-MAD ranked its faces and endings, and with D3 chose the arrangement, and but for magnetic metals and some other magnets set the film's thinning and inner displacements and each slab's far face, which DFT holds as they are. r²SCAN+rVV10 in our DFT code (PAW, 480 eV, dipole correction) relaxed up to 6 Å on each side of the interface, and the same atoms of each slab alone, for up to three pairs of endings. The values are those of the pair with the highest work of separation less the cost of its two cuts, which is the potential's less what the bare slabs gain in DFT. Band edges are those of the unstrained bulk crystals in HSE06, plus any spin–orbit shift from r²SCAN in VASP, lined up by the atoms' potentials in each slab's middle, and followed to the interface along any field there.", "check_against_measurements": {"summary": "The valence offsets were compared with published measurements on 103 pairs, whatever face was measured, and the conduction offsets on 40, many of them derived from measured gaps. They were 0.91 and 0.93 eV off (root mean square). Half of the valence offsets were within 0.38 eV, but 19 missed by over 1 eV, and the worst by 3.9 eV. Sorted afterwards, those with a face that is said to be made neutral by a partly filled plane, or with a warning of a field, did no better than predicting no change, and those with a gap of over 6 eV were about 1.2 eV off. The work and the dipole are unchecked. About a fifth of the library was added after this comparison: most of its magnets, ordered alloys and semimetals, every crystal of over 24 atoms, and those with Pr, Nd or a noble gas.", "properties": {"valence offset": {"bar": "missed, with a mean error in a change of 0.92 eV, against a bar of 0.35 and 1.76 for predicting no change", "least_change_taken_as_resolved": "0.95 eV"}, "conduction offset": {"bar": "missed, with a mean error in a change of 0.70 eV, against a bar of 0.35 and 1.42 for predicting no change", "least_change_taken_as_resolved": "0.95 eV"}}}, "known_limit": "Our DFT code often warns that a k-mesh, which is shifted off Γ, lacks the crystal's symmetry. For 107 bulk crystals with that warning, the HSE06 gaps were within 0.1 eV of VASP's. Its effect on the slabs is untested.", "warnings": ["Spin–orbit coupling may close or invert HgCdTe₂'s gap, which these edges don't allow for, so they may be out by a few tenths of an eV.", "Under this face, HgCdTe₂'s ordered cell has planes with unlike shares of Hg and Cd, where a random alloy's are alike. So its bare levels and the values belong to this ordering and ending, and needn't be the alloy's.", "HgCdTe₂ is a small ordered cell, which stands for a crystal whose mixed atoms are usually disordered. Its gap and band edges may differ from a random one's by a few tenths of an eV.", "BaSrTi₂O₆ is a small ordered cell, which stands for a crystal whose mixed atoms are usually disordered. Its gap and band edges may differ from a random one's by a few tenths of an eV.", "Nothing tests how far the two crystals would react in time, or whether this interface could be grown. Other faces, endings or oxygen contents can give very different values."], "caution": "Some of these results are doubtful; see the notes after them.", "substrate": {"formula": "HgCdTe2", "space_group": "P-4m2", "lattice_lengths_A": [4.609, 4.609, 6.555], "face": "(100)", "cells_in_the_ending": 1, "outer_planes_before_relaxing": "CdTe, HgTe at 2.3 Å", "on_the_relaxed_bare_face": "each element's outermost atom lies at a depth of 0.0 Å for Te, 0.8 Å for Cd and 2.4 Å for Hg", "hse06_gap_eV": 0.43, "r2scan_rvv10_gap_without_spin_orbit_coupling_eV": 0.29, "spin_orbit_coupling_included": true, "bare_ionisation_energy_eV": 5.1, "bare_electron_affinity_eV": 4.66}, "film": {"formula": "BaSrTi2O6", "space_group": "I4mm", "lattice_lengths_A": [5.577, 5.577, 7.928], "face": "(100)", "cells_in_the_ending": 1, "outer_planes_before_relaxing": "O₂, BaSrTi₂O₂ at 1.4 Å, O₄ at 2.8 Å (the cut goes through a plane of O₄, and leaves it partly filled, with O₂)", "on_the_relaxed_bare_face": "each element's outermost atom lies at a depth of 0.0 Å for O, 0.9 Å for Ba, 1.1 Å for Sr and 1.2 Å for Ti", "note": "The lattice lengths are the unstrained crystal's, and the bare levels the strained film's.", "hse06_gap_eV": 3.31, "r2scan_rvv10_gap_without_spin_orbit_coupling_eV": 2.23, "spin_orbit_coupling_included": true, "bare_ionisation_energy_eV": 6.98, "bare_electron_affinity_eV": 3.68}, "fit": "2 cells of BaSrTi₂O₆(100) on 3 of HgCdTe₂(100), with [001] along [011], in 90.6 Å² and 200 atoms; the film is strained by +1.6% and +0.9% in the plane and −0.1% along its normal", "values": {"valence_offset_eV": -2.58, "conduction_offset_eV": 0.29, "work_of_separation_J_per_m2": 0.57, "shortest_distance_across_A": 2.21, "interface_dipole_eV": -0.69, "alignment": "straddling (type I), with the lower conduction edge in HgCdTe₂ and the higher valence edge in HgCdTe₂"}, "standard_errors": {}, "definitions": {"valence_offset_eV": "The film's valence edge less the substrate's.", "conduction_offset_eV": "The film's conduction edge less the substrate's.", "work_of_separation_J_per_m2": "The energy to part the interface into two relaxed slabs, with the film still strained.", "shortest_distance_across_A": "The shortest distance between an atom of the substrate and one of the film.", "interface_dipole_eV": "How far joining raises the film's levels against the substrate's, from where a common vacuum level puts them."}, "search": ["the learned potential PET-MAD, with D3's dispersion, relaxed 32 placings of 2 pairs of endings, and has a work of separation of 0.59 J/m² for this one", "HgCdTe₂ ends, before relaxing and in one cell of its face, in CdTe, HgTe at 2.3 Å", "BaSrTi₂O₆ ends, before relaxing and in one cell of its face, in O₂, BaSrTi₂O₂ at 1.4 Å, O₄ at 2.8 Å (the cut goes through a plane of O₄, and leaves it partly filled, with O₂)", "HgCdTe₂'s indices are on its ordered cell's axes, and its (100) is the (110) face of its parent zincblende", "BaSrTi₂O₆'s indices are on its ordered cell's axes, and its (100) is the (110) face of its parent perovskite"], "other_endings": ["in the same DFT with HgCdTe₂ ending in HgTe, CdTe at 2.3 Å, which ranks 0.17 J/m² behind: valence offset −1.79 eV, conduction offset +1.09 eV, dipole −0.01 eV and work of separation 0.39 J/m², with a bare ionisation energy of 5.21 eV for HgCdTe₂ and O–Hg nearest across (its joined cell's furthest atom, of Hg, moved 0.77 Å)"], "bonding": "shortest distance across 2.21 Å (O–Cd, the film's atom first); contacts within 1.17 times their covalent radii and 0.7 Å of both atoms' shortest: O–Cd 3.3 per nm² at 2.21–2.27 Å, Ti–Te 2.2 per nm² at 3.13–3.35 Å, Ba–Te 2.2 per nm² at 3.37–3.77 Å, Sr–Te 2.2 per nm² at 3.57–3.75 Å", "structure": {"cell_A": [[4.609, 6.555, 0.0], [-9.218, 6.555, 0.0], [0.0, 0.0, 56.0]], "symbols": "Hg Te Cd Te Hg Te Cd Te Hg Te Cd Te Hg Te Cd Te Hg Te Cd Te Hg Te Cd Te Hg Te Cd Te Hg Te Cd Te Hg Te Cd Te Hg Te Cd Te Hg Te Cd Te Hg Te Cd Te Hg Te Cd Te Hg Te Cd Te Hg Te Cd Te O O Ba Sr Ti Ti O O O O O O Ba Sr Ti Ti O O O O O O Ba Sr Ti Ti O O O O O O Ba Sr Ti Ti O O O O O O Ba Sr Ti Ti O O O O O O Ba Sr Ti Ti O O O O O O Ba Sr Ti Ti O O O O O O Ba Sr Ti Ti O O O O O O Ba Sr Ti Ti O O O O O O Ba Sr Ti Ti O O O O O O Ba Sr Ti Ti O O O O O O Ba Sr Ti Ti O O O O O O Ba Sr Ti Ti O O O O O O Ba Sr Ti Ti O O O O", "substrate_atoms": 60, "positions_from_the_learned_potential_A": [[-4.61, 6.11, 7.93], [-2.31, 11.33, 7.13], [-2.3, 9.91, 9.57], [-4.61, 8.26, 9.68], [-4.61, 6.56, 11.96], [-2.3, 11.46, 11.96], [-2.3, 9.83, 14.26], [-4.61, 8.2, 14.26], [-4.61, 6.56, 16.57], [-2.3, 11.46, 16.57], [-2.3, 9.83, 18.87], [-4.61, 8.2, 18.87], [-4.61, 6.56, 21.17], [-2.3, 11.46, 21.17], [-2.3, 9.83, 23.48], [-4.61, 8.2, 23.48], [-4.66, 6.44, 25.7], [-2.42, 11.46, 25.76], [-2.5, 9.6, 27.82], [-4.52, 7.68, 28.25], [-4.61, 12.66, 7.93], [2.3, 4.78, 7.13], [2.31, 3.36, 9.57], [0.0, 1.7, 9.68], [0.0, 0.0, 11.96], [2.3, 4.91, 11.96], [2.3, 3.28, 14.26], [-0.0, 1.65, 14.26], [0.0, 0.0, 16.57], [2.3, 4.91, 16.57], [2.3, 3.28, 18.87], [-0.0, 1.65, 18.87], [0.0, 0.0, 21.17], [2.3, 4.91, 21.17], [2.3, 3.28, 23.48], [-0.0, 1.65, 23.48], [4.39, 6.42, 25.63], [2.22, 4.76, 25.92], [-6.86, 9.15, 27.81], [-0.26, 1.77, 27.65], [-0.0, 6.11, 7.93], [-2.31, 4.78, 7.13], [-2.3, 3.36, 9.57], [0.0, 8.26, 9.68], [0.0, 6.56, 11.96], [-2.3, 4.91, 11.96], [-2.3, 3.28, 14.26], [0.0, 8.2, 14.26], [0.0, 6.56, 16.57], [-2.3, 4.91, 16.57], [-2.3, 3.28, 18.87], [0.0, 8.2, 18.87], [0.0, 6.56, 21.17], [-2.3, 4.91, 21.17], [-2.3, 3.28, 23.48], [0.0, 8.2, 23.48], [0.13, 6.73, 25.98], [-2.21, 5.1, 25.63], [-2.31, 3.66, 28.0], [0.06, 8.44, 28.27], [-0.36, 8.67, 48.85], [0.02, 3.75, 48.87], [-4.72, 4.56, 47.94], [-2.49, 7.85, 47.71], [-1.1, 4.39, 47.68], [0.76, 7.95, 47.7], [-2.43, 2.94, 47.78], [-0.05, 6.2, 47.7], [-0.25, 3.75, 46.21], [-2.54, 5.54, 46.55], [0.01, 8.62, 46.2], [2.36, 6.94, 46.49], [-0.15, 6.18, 44.95], [-2.46, 2.86, 44.96], [-1.38, 9.46, 45.01], [-3.62, 6.1, 44.99], [-2.38, 7.87, 44.99], [-4.64, 4.56, 44.99], [-0.05, 8.65, 43.59], [2.24, 7.0, 43.61], [-0.05, 3.73, 43.6], [-2.37, 5.36, 43.58], [-4.76, 4.55, 42.2], [-2.49, 7.81, 42.2], [-1.38, 4.54, 42.2], [0.93, 7.82, 42.2], [-2.36, 2.94, 42.2], [-0.04, 6.2, 42.2], [-0.05, 3.73, 40.8], [-2.37, 5.36, 40.82], [-0.05, 8.65, 40.82], [2.24, 7.0, 40.79], [-0.15, 6.18, 39.42], [-2.49, 2.9, 39.42], [-1.38, 9.46, 39.42], [-3.68, 6.18, 39.42], [-2.36, 7.85, 39.41], [-4.65, 4.56, 39.41], [-0.05, 8.65, 38.01], [2.24, 7.0, 38.04], [-0.05, 3.73, 38.03], [-2.37, 5.36, 38.0], [-4.76, 4.55, 36.63], [-2.49, 7.81, 36.63], [-1.38, 4.54, 36.63], [0.93, 7.82, 36.63], [-2.36, 2.94, 36.63], [-0.04, 6.2, 36.63], [-0.09, 3.75, 35.18], [-2.39, 5.39, 35.27], [-0.02, 8.65, 35.18], [2.25, 6.98, 35.28], [-0.14, 6.17, 33.87], [-2.51, 2.86, 33.82], [-1.27, 9.38, 33.83], [-3.71, 6.17, 33.8], [-2.36, 7.86, 33.84], [-4.68, 4.61, 33.8], [-0.27, 8.76, 32.33], [2.11, 7.07, 32.64], [0.07, 3.65, 32.32], [-2.38, 5.29, 32.5], [-4.75, 4.57, 30.84], [-2.33, 7.75, 31.06], [-1.42, 4.54, 31.17], [1.21, 7.55, 31.01], [-2.33, 2.83, 31.15], [-0.12, 6.16, 31.14], [-2.25, 5.11, 29.7], [2.32, 6.68, 30.04], [-4.96, 11.95, 48.85], [-4.59, 7.03, 48.87], [-0.11, 1.28, 47.94], [2.12, 4.57, 47.71], [-5.71, 7.66, 47.68], [-3.85, 11.23, 47.7], [-7.04, 6.22, 47.78], [-4.66, 9.48, 47.7], [-4.86, 7.03, 46.21], [-7.15, 8.82, 46.55], [-4.6, 11.9, 46.2], [-2.25, 10.22, 46.49], [-4.76, 9.46, 44.95], [-7.07, 6.14, 44.96], [3.23, 6.18, 45.01], [0.99, 2.82, 44.99], [2.22, 4.6, 44.99], [-0.03, 1.28, 44.99], [-4.66, 11.92, 43.59], [-2.37, 10.28, 43.61], [-4.66, 7.01, 43.6], [-6.98, 8.64, 43.58], [-0.15, 1.27, 42.2], [2.12, 4.54, 42.2], [-5.99, 7.82, 42.2], [-3.68, 11.1, 42.2], [-6.97, 6.21, 42.2], [-4.65, 9.48, 42.2], [-4.66, 7.01, 40.8], [-6.97, 8.64, 40.82], [-4.66, 11.92, 40.82], [-2.37, 10.28, 40.79], [-4.76, 9.46, 39.42], [-7.1, 6.18, 39.42], [3.23, 6.18, 39.42], [0.93, 2.9, 39.42], [2.25, 4.57, 39.41], [-0.04, 1.29, 39.41], [-4.66, 11.92, 38.01], [-2.37, 10.28, 38.04], [-4.66, 7.01, 38.03], [-6.98, 8.64, 38.0], [-0.15, 1.27, 36.63], [2.12, 4.54, 36.63], [-5.99, 7.82, 36.63], [-3.68, 11.1, 36.63], [-6.97, 6.21, 36.63], [-4.65, 9.48, 36.63], [-4.72, 7.02, 35.15], [-7.02, 8.68, 35.31], [-4.65, 11.93, 35.2], [-2.36, 10.27, 35.27], [-4.72, 9.45, 33.92], [-7.09, 6.17, 33.89], [3.27, 6.16, 33.87], [0.92, 2.87, 33.86], [2.25, 4.58, 33.87], [-0.09, 1.32, 33.85], [-4.8, 12.04, 32.32], [-2.44, 10.4, 32.6], [-4.49, 6.99, 32.28], [-6.91, 8.56, 32.67], [-0.1, 1.23, 30.97], [2.24, 4.53, 31.24], [-6.06, 7.95, 31.16], [-3.48, 10.95, 31.24], [-6.94, 6.3, 31.13], [-4.7, 9.56, 31.19], [-7.08, 8.95, 30.06], [-2.48, 10.38, 29.86]], "relaxed_positions_A": [[-4.61, 6.11, 7.93], [-2.31, 11.33, 7.13], [-2.3, 9.91, 9.57], [-4.61, 8.26, 9.68], [-4.61, 6.56, 11.96], [-2.3, 11.46, 11.96], [-2.3, 9.83, 14.26], [-4.61, 8.2, 14.26], [-4.61, 6.56, 16.57], [-2.3, 11.46, 16.57], [-2.3, 9.83, 18.87], [-4.61, 8.2, 18.87], [-4.61, 6.56, 21.17], [-2.3, 11.46, 21.17], [-2.3, 9.83, 23.48], [-4.61, 8.2, 23.48], [-4.65, 6.4, 25.65], [-2.43, 11.46, 25.76], [-2.49, 9.6, 27.81], [-4.5, 7.65, 28.22], [-4.61, 12.66, 7.93], [2.3, 4.78, 7.13], [2.31, 3.36, 9.57], [0.0, 1.7, 9.68], [0.0, 0.0, 11.96], [2.3, 4.91, 11.96], [2.3, 3.28, 14.26], [0.0, 1.65, 14.26], [0.0, 0.0, 16.57], [2.3, 4.91, 16.57], [2.3, 3.28, 18.87], [0.0, 1.65, 18.87], [0.0, 0.0, 21.17], [2.3, 4.91, 21.17], [2.3, 3.28, 23.48], [0.0, 1.65, 23.48], [4.35, 6.41, 25.6], [2.21, 4.73, 25.93], [-6.85, 9.08, 27.81], [-0.26, 1.75, 27.67], [-0.0, 6.11, 7.93], [-2.31, 4.78, 7.13], [-2.3, 3.36, 9.57], [0.0, 8.26, 9.68], [0.0, 6.56, 11.96], [-2.3, 4.91, 11.96], [-2.3, 3.28, 14.26], [0.0, 8.2, 14.26], [0.0, 6.56, 16.57], [-2.3, 4.91, 16.57], [-2.3, 3.28, 18.87], [0.0, 8.2, 18.87], [0.0, 6.56, 21.17], [-2.3, 4.91, 21.17], [-2.3, 3.28, 23.48], [0.0, 8.2, 23.48], [0.15, 6.74, 25.95], [-2.2, 5.09, 25.62], [-2.32, 3.65, 27.99], [0.06, 8.42, 28.26], [-0.36, 8.67, 48.85], [0.02, 3.75, 48.87], [-4.72, 4.56, 47.94], [-2.49, 7.85, 47.71], [-1.1, 4.39, 47.69], [0.75, 7.95, 47.71], [-2.43, 2.94, 47.78], [-0.05, 6.2, 47.71], [-0.25, 3.75, 46.22], [-2.54, 5.54, 46.56], [0.01, 8.62, 46.21], [2.36, 6.94, 46.5], [-0.15, 6.18, 44.96], [-2.46, 2.86, 44.97], [-1.38, 9.46, 45.01], [-3.62, 6.1, 44.99], [-2.39, 7.87, 45.0], [-4.64, 4.56, 45.0], [-0.05, 8.65, 43.59], [2.24, 7.0, 43.62], [-0.05, 3.73, 43.61], [-2.37, 5.37, 43.58], [-4.76, 4.55, 42.21], [-2.49, 7.82, 42.21], [-1.38, 4.54, 42.21], [0.93, 7.82, 42.21], [-2.36, 2.94, 42.21], [-0.04, 6.2, 42.21], [-0.05, 3.73, 40.81], [-2.37, 5.37, 40.83], [-0.05, 8.65, 40.82], [2.24, 7.0, 40.8], [-0.15, 6.19, 39.42], [-2.49, 2.9, 39.42], [-1.38, 9.46, 39.42], [-3.68, 6.18, 39.42], [-2.36, 7.85, 39.42], [-4.65, 4.57, 39.42], [-0.05, 8.65, 38.02], [2.24, 7.0, 38.04], [-0.05, 3.73, 38.03], [-2.37, 5.37, 38.01], [-4.76, 4.55, 36.63], [-2.49, 7.82, 36.63], [-1.38, 4.54, 36.63], [0.93, 7.82, 36.63], [-2.36, 2.94, 36.63], [-0.04, 6.2, 36.63], [-0.09, 3.75, 35.2], [-2.4, 5.39, 35.27], [-0.03, 8.65, 35.19], [2.24, 6.98, 35.3], [-0.14, 6.18, 33.88], [-2.49, 2.87, 33.82], [-1.28, 9.39, 33.84], [-3.7, 6.18, 33.81], [-2.38, 7.86, 33.86], [-4.68, 4.6, 33.81], [-0.29, 8.75, 32.34], [2.1, 7.08, 32.66], [0.05, 3.64, 32.33], [-2.38, 5.3, 32.5], [-4.71, 4.57, 30.87], [-2.34, 7.81, 31.07], [-1.35, 4.64, 31.18], [1.26, 7.64, 31.04], [-2.38, 2.79, 31.15], [-0.13, 6.13, 31.15], [-2.27, 5.08, 29.71], [2.32, 6.7, 30.07], [-4.96, 11.95, 48.85], [-4.59, 7.03, 48.87], [-0.11, 1.28, 47.94], [2.12, 4.57, 47.71], [-5.71, 7.67, 47.69], [-3.85, 11.23, 47.71], [-7.04, 6.22, 47.78], [-4.66, 9.48, 47.71], [-4.86, 7.03, 46.22], [-7.15, 8.82, 46.56], [-4.6, 11.9, 46.21], [-2.25, 10.22, 46.5], [-4.76, 9.46, 44.96], [-7.07, 6.14, 44.97], [3.23, 6.18, 45.01], [0.99, 2.82, 44.99], [2.22, 4.6, 45.0], [-0.03, 1.29, 45.0], [-4.66, 11.92, 43.59], [-2.37, 10.28, 43.62], [-4.66, 7.01, 43.61], [-6.98, 8.64, 43.58], [-0.15, 1.27, 42.21], [2.11, 4.54, 42.21], [-5.99, 7.82, 42.21], [-3.68, 11.1, 42.21], [-6.97, 6.21, 42.21], [-4.65, 9.48, 42.21], [-4.66, 7.01, 40.81], [-6.98, 8.64, 40.83], [-4.66, 11.93, 40.82], [-2.37, 10.28, 40.8], [-4.76, 9.46, 39.42], [-7.1, 6.18, 39.42], [3.23, 6.18, 39.42], [0.93, 2.9, 39.42], [2.25, 4.58, 39.42], [-0.04, 1.29, 39.42], [-4.66, 11.92, 38.02], [-2.37, 10.28, 38.04], [-4.66, 7.01, 38.03], [-6.98, 8.64, 38.01], [-0.15, 1.27, 36.63], [2.11, 4.54, 36.63], [-5.99, 7.82, 36.63], [-3.68, 11.1, 36.63], [-6.97, 6.21, 36.63], [-4.65, 9.48, 36.63], [-4.73, 7.02, 35.16], [-7.02, 8.69, 35.32], [-4.66, 11.93, 35.22], [-2.37, 10.28, 35.28], [-4.72, 9.46, 33.91], [-7.09, 6.17, 33.89], [3.27, 6.16, 33.88], [0.93, 2.87, 33.87], [2.24, 4.58, 33.88], [-0.09, 1.32, 33.87], [-4.81, 12.05, 32.35], [-2.45, 10.41, 32.62], [-4.5, 6.99, 32.29], [-6.92, 8.54, 32.68], [-0.09, 1.24, 31.0], [2.23, 4.55, 31.24], [-6.06, 7.96, 31.17], [-3.46, 10.97, 31.23], [-6.97, 6.29, 31.13], [-4.7, 9.57, 31.2], [-7.06, 8.96, 30.07], [-2.45, 10.32, 29.9]], "largest_force_eV_per_A": 0.07}, "notes_on_the_results": {"warnings": ["BaSrTi₂O₆'s bare levels, and so the dipole, are those of its partly filled plane, and may be far from a real surface's. So may the line-up, where the crystals hardly bond."]}, "run_times": ["structure search with the learned potential PET-MAD and D3 (200 atoms): 453 s on 16 vCPUs (Intel Xeon).", "r²SCAN+rVV10 potentials and edges of a bulk crystal in our DFT code, 2 runs (4 to 10 atoms): 4 to 10 s each on 16 vCPUs (AMD EPYC).", "HSE06 band edges of a bulk crystal in our DFT code, 2 runs (4 to 10 atoms): 8 to 11 s each on 16 vCPUs (AMD EPYC).", "r²SCAN+rVV10 relaxation of a slab in our DFT code, 5 runs (60 to 200 atoms): 52 to 1,479 s each on 16 vCPUs (AMD EPYC, Intel Xeon).", "r²SCAN+rVV10 single point of a slab in our DFT code, 5 runs (60 to 200 atoms): 91 to 1,000 s each on 16 vCPUs (AMD EPYC, Intel Xeon)."]}